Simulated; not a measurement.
{"material": "Fd-3m Ag₂MoO₄(110) on F-43m CdTe(110)", "family": "junctions of semiconductors and insulators", "design": {"substrate": "CdTe", "film": "Ag2MoO4", "fit": 1}, "method": "One abrupt interface between two stoichiometric slabs in vacuum, at 0 K, with the film strained to the substrate. Indices are on the axes of each space group's standard setting. Each crystal was relaxed beforehand in r²SCAN+rVV10 in VASP. The learned potential PET-MAD ranked its faces and endings, and with D3 chose the arrangement, and but for magnetic metals and some other magnets set the film's thinning and inner displacements and each slab's far face, which DFT holds as they are. r²SCAN+rVV10 in our DFT code (PAW, 480 eV, dipole correction) relaxed up to 6 Å on each side of the interface, and the same atoms of each slab alone, for up to three pairs of endings. The values are those of the pair with the highest work of separation less the cost of its two cuts, which is the potential's less what the bare slabs gain in DFT. Band edges are those of the unstrained bulk crystals in HSE06, plus any spin–orbit shift from r²SCAN in VASP, lined up by the atoms' potentials in each slab's middle, and followed to the interface along any field there.", "check_against_measurements": {"summary": "The valence offsets were compared with published measurements on 103 pairs, whatever face was measured, and the conduction offsets on 40, many of them derived from measured gaps. They were 0.91 and 0.93 eV off (root mean square). Half of the valence offsets were within 0.38 eV, but 19 missed by over 1 eV, and the worst by 3.9 eV. Sorted afterwards, those with a face that is said to be made neutral by a partly filled plane, or with a warning of a field, did no better than predicting no change, and those with a gap of over 6 eV were about 1.2 eV off. The work and the dipole are unchecked. About a fifth of the library was added after this comparison: most of its magnets, ordered alloys and semimetals, every crystal of over 24 atoms, and those with Pr, Nd or a noble gas.", "properties": {"valence offset": {"bar": "missed, with a mean error in a change of 0.92 eV, against a bar of 0.35 and 1.76 for predicting no change", "least_change_taken_as_resolved": "0.95 eV"}, "conduction offset": {"bar": "missed, with a mean error in a change of 0.70 eV, against a bar of 0.35 and 1.42 for predicting no change", "least_change_taken_as_resolved": "0.95 eV"}}}, "known_limit": "Our DFT code often warns that a k-mesh, which is shifted off Γ, lacks the crystal's symmetry. For 107 bulk crystals with that warning, the HSE06 gaps were within 0.1 eV of VASP's. Its effect on the slabs is untested.", "warnings": ["Nothing tests how far the two crystals would react in time, or whether this interface could be grown. Other faces, endings or oxygen contents can give very different values."], "caution": "Some of these results are doubtful; see the notes after them.", "substrate": {"formula": "CdTe", "space_group": "F-43m", "lattice_lengths_A": [6.527, 6.527, 6.527], "face": "(110)", "cells_in_the_ending": 1, "outer_planes_before_relaxing": "CdTe, CdTe at 2.3 Å", "on_the_relaxed_bare_face": "each element's outermost atom lies at a depth of 0.0 Å for Te and 0.8 Å for Cd", "hse06_gap_eV": 1.29, "r2scan_rvv10_gap_without_spin_orbit_coupling_eV": 1.17, "spin_orbit_coupling_included": true, "bare_ionisation_energy_eV": 5.46, "bare_electron_affinity_eV": 4.17}, "film": {"formula": "Ag2MoO4", "space_group": "Fd-3m", "lattice_lengths_A": [9.24, 9.24, 9.24], "face": "(110)", "cells_in_the_ending": 1, "outer_planes_before_relaxing": "AgO₂, Ag₂Mo₂O₄ at 1.6 Å (the cut goes through a plane of Ag₂O₄, and leaves it partly filled, with AgO₂)", "on_the_relaxed_bare_face": "each element's outermost atom lies at a depth of 0.0 Å for O, 0.3 Å for Ag and 1.2 Å for Mo", "note": "The lattice lengths are the unstrained crystal's, and the bare levels the strained film's.", "hse06_gap_eV": 3.5, "r2scan_rvv10_gap_without_spin_orbit_coupling_eV": 2.34, "spin_orbit_coupling_included": true, "bare_ionisation_energy_eV": 7.0, "bare_electron_affinity_eV": 3.51}, "fit": "1 cell of Ag₂MoO₄(110) on 2 of CdTe(110), with [1-10] along [001], in 60.2 Å² and 124 atoms; the film is strained by −0.1% and −0.1% in the plane and +0.4% along its normal", "values": {"valence_offset_eV": -1.03, "conduction_offset_eV": 1.17, "work_of_separation_J_per_m2": 0.6, "shortest_distance_across_A": 2.2, "interface_dipole_eV": 0.51, "alignment": "straddling (type I), with the lower conduction edge in CdTe and the higher valence edge in CdTe"}, "standard_errors": {}, "definitions": {"valence_offset_eV": "The film's valence edge less the substrate's.", "conduction_offset_eV": "The film's conduction edge less the substrate's.", "work_of_separation_J_per_m2": "The energy to part the interface into two relaxed slabs, with the film still strained.", "shortest_distance_across_A": "The shortest distance between an atom of the substrate and one of the film.", "interface_dipole_eV": "How far joining raises the film's levels against the substrate's, from where a common vacuum level puts them."}, "search": ["the learned potential PET-MAD, with D3's dispersion, relaxed 32 placings, and has a work of separation of 0.58 J/m² for this one", "CdTe ends, before relaxing and in one cell of its face, in CdTe, CdTe at 2.3 Å", "Ag₂MoO₄ ends, before relaxing and in one cell of its face, in AgO₂, Ag₂Mo₂O₄ at 1.6 Å (the cut goes through a plane of Ag₂O₄, and leaves it partly filled, with AgO₂)"], "other_endings": [], "bonding": "shortest distance across 2.20 Å (O–Cd, the film's atom first); contacts within 1.17 times their covalent radii and 0.7 Å of both atoms' shortest: O–Cd 1.7 per nm² at 2.20 Å, Ag–Te 3.3 per nm² at 2.60–2.89 Å", "structure": {"cell_A": [[0.0, 6.527, 0.0], [-9.23, 0.0, 0.0], [0.0, 0.0, 56.0]], "symbols": "Cd Te Cd Te Cd Te Cd Te Cd Te Cd Te Cd Te Cd Te Cd Te Cd Te Cd Te Cd Te Cd Te Cd Te Cd Te Cd Te Cd Te Cd Te Cd Te Cd Te Ag O O Ag Ag Mo Mo O O O O O O Ag Ag O O Ag Ag Mo Mo O O O O O O Ag Ag O O Ag Ag Mo Mo O O O O O O Ag Ag O O Ag Ag Mo Mo O O O O O O Ag Ag O O Ag Ag Mo Mo O O O O O O Ag Ag O O Ag Ag Mo Mo O O O O O O Ag", "substrate_atoms": 40, "positions_from_the_learned_potential_A": [[-2.31, 3.73, 7.77], [-4.62, 5.04, 6.96], [-4.62, 6.46, 9.38], [-2.31, 1.58, 9.51], [-2.31, 3.26, 11.77], [-4.62, 4.9, 11.77], [-4.62, 6.53, 14.08], [-2.31, 1.63, 14.08], [-2.31, 3.26, 16.39], [-4.62, 4.9, 16.39], [-4.62, 0.0, 18.7], [-2.31, 1.63, 18.7], [-2.31, 3.26, 21.0], [-4.62, 4.9, 21.0], [-4.62, 0.0, 23.31], [-2.31, 1.63, 23.31], [-2.52, 3.16, 25.72], [-4.52, 5.13, 25.83], [-4.72, 0.47, 28.27], [-2.23, 1.72, 28.24], [-6.93, 3.73, 7.77], [-0.0, 5.04, 6.96], [-0.0, 6.46, 9.38], [-6.93, 1.58, 9.51], [-6.92, 3.26, 11.77], [0.0, 4.9, 11.77], [-9.23, 6.53, 14.08], [-6.92, 1.63, 14.08], [-6.92, 3.26, 16.39], [-9.23, 4.9, 16.39], [0.0, 0.0, 18.7], [-6.92, 1.63, 18.7], [-6.92, 3.26, 21.0], [0.0, 4.9, 21.0], [0.0, 0.0, 23.31], [-6.92, 1.63, 23.31], [-6.73, 3.51, 25.44], [-0.09, 4.66, 25.41], [-0.27, 0.24, 27.07], [-7.14, 1.61, 27.41], [-2.39, 6.36, 48.74], [-1.22, 2.88, 49.03], [-0.34, 5.79, 49.04], [-5.48, 4.27, 47.55], [-5.6, 1.02, 47.63], [-2.47, 2.79, 47.89], [-8.69, 5.72, 47.54], [-7.72, 0.68, 47.37], [-3.67, 1.52, 48.42], [-7.63, 4.28, 47.53], [-3.32, 4.4, 47.83], [-0.61, 5.63, 46.16], [-1.72, 2.41, 46.33], [-7.88, 2.54, 45.94], [-2.99, 5.89, 45.87], [-5.39, 5.93, 45.71], [-5.06, 2.59, 45.74], [-0.68, 1.02, 44.48], [-0.65, 4.03, 44.39], [-6.46, 5.85, 44.3], [-4.08, 2.57, 44.28], [-3.06, 4.03, 44.23], [-7.44, 4.37, 44.39], [-3.08, 1.09, 44.23], [-7.54, 0.75, 44.3], [-5.16, 2.57, 42.86], [-5.43, 5.83, 42.86], [-2.99, 5.83, 42.69], [-7.6, 2.56, 42.69], [-0.81, 2.57, 42.52], [-0.54, 5.83, 42.52], [-5.3, 4.2, 41.05], [-5.29, 0.93, 41.05], [-1.82, 2.54, 41.05], [-8.77, 5.85, 41.05], [-7.72, 0.77, 41.05], [-2.87, 1.1, 41.05], [-7.76, 4.4, 41.05], [-2.83, 3.99, 41.05], [-0.55, 5.83, 39.59], [-0.81, 2.57, 39.58], [-7.6, 2.57, 39.41], [-2.98, 5.83, 39.41], [-5.42, 5.83, 39.24], [-5.16, 2.56, 39.24], [-0.68, 0.93, 37.77], [-0.68, 4.2, 37.77], [-6.44, 5.81, 37.78], [-4.15, 2.59, 37.77], [-3.11, 4.04, 37.77], [-7.48, 4.36, 37.78], [-3.14, 1.14, 37.77], [-7.45, 0.73, 37.77], [-5.16, 2.57, 36.31], [-5.43, 5.83, 36.31], [-2.99, 5.83, 36.13], [-7.6, 2.56, 36.13], [-0.81, 2.57, 35.96], [-0.54, 5.83, 35.96], [-5.28, 4.34, 34.51], [-5.28, 0.87, 34.47], [-1.8, 2.53, 34.5], [-8.76, 5.84, 34.5], [-7.71, 0.75, 34.54], [-2.87, 1.12, 34.57], [-7.75, 4.38, 34.47], [-2.8, 4.0, 34.42], [-0.55, 5.89, 33.06], [-0.76, 2.46, 33.06], [-7.61, 2.51, 32.89], [-3.21, 5.78, 32.94], [-5.84, 5.93, 32.5], [-5.24, 2.7, 32.82], [-0.87, 1.36, 30.77], [-0.96, 4.25, 31.33], [-6.86, 5.85, 31.08], [-4.14, 2.53, 31.41], [-3.15, 4.01, 31.21], [-7.95, 4.39, 31.15], [-3.08, 1.13, 31.62], [-7.87, 0.78, 31.0], [-5.14, 2.24, 30.0], [-5.82, 5.7, 29.67], [-7.66, 2.95, 29.56]], "relaxed_positions_A": [[-2.31, 3.73, 7.77], [-4.62, 5.04, 6.96], [-4.62, 6.46, 9.38], [-2.31, 1.58, 9.51], [-2.31, 3.26, 11.77], [-4.62, 4.9, 11.77], [-4.62, 6.53, 14.08], [-2.31, 1.63, 14.08], [-2.31, 3.26, 16.39], [-4.62, 4.9, 16.39], [-4.62, 0.0, 18.7], [-2.31, 1.63, 18.7], [-2.31, 3.26, 21.0], [-4.62, 4.9, 21.0], [-4.62, 0.0, 23.31], [-2.31, 1.63, 23.31], [-2.52, 3.15, 25.72], [-4.52, 5.12, 25.83], [-4.71, 0.49, 28.28], [-2.2, 1.73, 28.25], [-6.93, 3.73, 7.77], [-0.0, 5.04, 6.96], [-0.0, 6.46, 9.38], [-6.93, 1.58, 9.51], [-6.92, 3.26, 11.77], [0.0, 4.9, 11.77], [-9.23, 6.53, 14.08], [-6.92, 1.63, 14.08], [-6.92, 3.26, 16.39], [-9.23, 4.9, 16.39], [0.0, 0.0, 18.7], [-6.92, 1.63, 18.7], [-6.92, 3.26, 21.0], [0.0, 4.9, 21.0], [0.0, 0.0, 23.31], [-6.92, 1.63, 23.31], [-6.73, 3.51, 25.45], [-0.09, 4.65, 25.4], [-0.27, 0.21, 27.08], [-7.15, 1.6, 27.43], [-2.41, 6.36, 48.73], [-1.24, 2.89, 49.02], [-0.37, 5.79, 49.03], [-5.5, 4.27, 47.54], [-5.62, 1.02, 47.62], [-2.49, 2.79, 47.88], [-8.72, 5.72, 47.53], [-7.74, 0.68, 47.36], [-3.7, 1.52, 48.41], [-7.65, 4.29, 47.52], [-3.35, 4.4, 47.82], [-0.63, 5.63, 46.15], [-1.74, 2.41, 46.32], [-7.9, 2.54, 45.93], [-3.01, 5.89, 45.86], [-5.41, 5.93, 45.69], [-5.08, 2.59, 45.73], [-0.7, 1.02, 44.47], [-0.67, 4.03, 44.38], [-6.48, 5.85, 44.29], [-4.1, 2.57, 44.27], [-3.09, 4.03, 44.22], [-7.47, 4.37, 44.38], [-3.1, 1.09, 44.22], [-7.56, 0.75, 44.29], [-5.18, 2.57, 42.85], [-5.45, 5.83, 42.85], [-3.01, 5.83, 42.68], [-7.62, 2.56, 42.68], [-0.83, 2.57, 42.51], [-0.57, 5.83, 42.51], [-5.32, 4.2, 41.04], [-5.32, 0.93, 41.04], [-1.84, 2.54, 41.04], [-8.79, 5.85, 41.04], [-7.74, 0.77, 41.04], [-2.89, 1.1, 41.04], [-7.78, 4.4, 41.04], [-2.85, 3.99, 41.04], [-0.57, 5.83, 39.58], [-0.84, 2.57, 39.57], [-7.63, 2.57, 39.4], [-3.01, 5.83, 39.4], [-5.45, 5.83, 39.23], [-5.18, 2.56, 39.23], [-0.7, 0.93, 37.76], [-0.7, 4.2, 37.76], [-6.46, 5.81, 37.76], [-4.17, 2.59, 37.76], [-3.13, 4.04, 37.76], [-7.5, 4.36, 37.77], [-3.16, 1.14, 37.76], [-7.47, 0.73, 37.76], [-5.18, 2.57, 36.3], [-5.45, 5.83, 36.3], [-3.01, 5.83, 36.12], [-7.62, 2.56, 36.12], [-0.83, 2.57, 35.95], [-0.57, 5.83, 35.95], [-5.3, 4.32, 34.51], [-5.29, 0.9, 34.45], [-1.83, 2.53, 34.48], [-8.78, 5.84, 34.49], [-7.72, 0.74, 34.53], [-2.9, 1.12, 34.57], [-7.78, 4.37, 34.47], [-2.82, 4.0, 34.41], [-0.57, 5.89, 33.05], [-0.78, 2.45, 33.04], [-7.62, 2.51, 32.89], [-3.16, 5.78, 32.92], [-5.8, 5.92, 32.55], [-5.25, 2.73, 32.78], [-0.85, 1.37, 30.78], [-0.95, 4.27, 31.31], [-6.82, 5.85, 31.12], [-4.14, 2.55, 31.39], [-3.13, 4.01, 31.2], [-7.92, 4.4, 31.19], [-3.1, 1.13, 31.61], [-7.84, 0.78, 31.06], [-5.13, 2.26, 29.96], [-5.78, 5.73, 29.72], [-7.67, 2.92, 29.61]], "largest_force_eV_per_A": 0.041}, "notes_on_the_results": {"warnings": ["Ag₂MoO₄'s bare levels, and so the dipole, are those of its partly filled plane, and may be far from a real surface's. So may the line-up, where the crystals hardly bond."]}, "run_times": ["structure search with the learned potential PET-MAD and D3 (124 atoms): 392 s on 16 vCPUs (AMD EPYC).", "r²SCAN+rVV10 potentials and edges of a bulk crystal in our DFT code, 2 runs (2 to 14 atoms): 4 to 8 s each on 16 vCPUs (AMD EPYC, Intel Xeon).", "HSE06 band edges of a bulk crystal in our DFT code, 2 runs (2 to 14 atoms): 9 to 13 s each on 16 vCPUs (AMD EPYC).", "r²SCAN+rVV10 relaxation of a slab in our DFT code, 3 runs (40 to 124 atoms): 40 to 283 s each on 16 vCPUs (AMD EPYC).", "r²SCAN+rVV10 single point of a slab in our DFT code, 3 runs (40 to 124 atoms): 33 to 160 s each on 16 vCPUs (AMD EPYC)."]}